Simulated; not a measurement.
{"material": "amorphous Si₆₉Ta₃₁ oxynitride with 29% N", "family": "silicate, aluminate and oxynitride glasses", "design": {"Al": 0, "Mg": 0, "Sr": 0, "La": 0, "Y": 0, "Sc": 0, "Ta": 31, "Ti": 0, "nitrogen": 29}, "nominal_atomic_percent": {"Si": 23.94, "Ta": 10.76, "O": 46.37, "N": 18.94}, "method": "One small cell of this glass, which a learned potential quenched from the melt. r²SCAN in the DFT code relaxed the atoms without spin, in a cell whose volume the potential had set, and HSE06 was run on the result. A gap lies between a cell's highest filled and lowest empty levels at Γ, so tail and defect states count. The formation energy is from the elements' crystals and O₂ and N₂ molecules, with no correction. The quench is many orders of magnitude faster than any real melt's, and the glass has no hydrogen or pores, so a deposited film may be denser or lighter. This composition may crystallise, unmix or lose nitrogen when it is really melted.", "check_against_measurements": "None of these values has been checked against measurements.", "atoms_in_the_cell": {"N": 16, "O": 36, "Si": 20, "Ta": 8}, "shows_crystalline_order": false, "formation_energy_ev_per_atom": -2.244, "r2scan_gap_ev": 2.769, "hse06_gap_ev": 3.697, "relaxation": {"converged": true, "steps": 10, "energy_change_ev": -0.29, "largest_force_left_ev_per_angstrom": 0.02}, "structure_from_the_learned_potential": {"cubic_cell_side_angstrom": 10.469, "positions_angstrom": {"N": [[0.81, 10.222, 7.502], [0.659, 4.903, 7.706], [4.267, 1.562, 2.022], [0.062, 5.962, 0.426], [4.133, 9.258, 1.526], [8.287, 5.513, 9.458], [4.495, 7.999, 5.015], [9.346, 3.331, 4.213], [7.332, 7.051, 7.654], [4.657, 3.408, 10.447], [5.877, 3.571, 8.27], [1.479, 2.488, 2.567], [1.616, 7.724, 1.753], [7.476, 1.927, 6.152], [3.065, 9.804, 9.226], [7.329, 7.873, 4.999]], "O": [[0.792, 10.146, 2.889], [1.651, 3.595, 5.528], [4.809, 10.46, 4.178], [9.61, 6.82, 5.906], [9.699, 3.293, 10.094], [8.51, 9.369, 7.13], [8.651, 4.375, 1.652], [3.053, 9.363, 6.266], [5.474, 5.943, 9.499], [2.542, 4.974, 1.12], [6.834, 7.86, 10.325], [2.051, 2.269, 7.798], [6.429, 10.079, 2.142], [1.929, 6.896, 9.176], [5.952, 9.433, 6.65], [2.47, 6.715, 6.575], [9.659, 1.371, 1.429], [5.981, 7.201, 2.766], [10.114, 2.499, 6.714], [5.632, 5.615, 4.821], [4.304, 0.777, 6.525], [5.053, 3.167, 5.469], [8.428, 4.428, 6.502], [1.667, 0.623, 0.708], [8.415, 5.835, 3.715], [4.212, 4.131, 3.153], [0.887, 5.386, 3.061], [9.201, 0.685, 9.428], [3.38, 4.906, 8.292], [7.338, 2.231, 0.079], [6.789, 3.728, 3.447], [9.794, 8.057, 3.53], [5.715, 1.144, 8.758], [0.42, 8.853, 10.165], [9.961, 7.492, 8.5], [1.738, 8.094, 4.435]], "Si": [[6.954, 6.581, 9.235], [2.105, 5.844, 7.917], [8.951, 1.891, 0.03], [4.857, 0.135, 2.552], [8.769, 2.932, 5.88], [2.882, 7.866, 5.529], [8.273, 4.317, 3.231], [4.658, 9.722, 5.654], [5.948, 2.466, 9.677], [0.454, 7.231, 9.811], [1.38, 6.007, 1.586], [8.83, 7.174, 4.51], [7.246, 8.435, 6.648], [0.859, 8.493, 3.128], [0.719, 1.052, 1.961], [9.263, 4.793, 0.186], [5.422, 4.13, 4.246], [1.018, 3.309, 7.062], [4.735, 4.539, 9.11], [5.844, 7.165, 4.434]], "Ta": [[2.606, 0.357, 7.698], [2.39, 9.382, 0.442], [0.784, 3.697, 3.868], [9.85, 9.645, 8.443], [9.123, 5.838, 7.506], [3.511, 3.208, 1.672], [5.812, 2.105, 6.912], [5.887, 8.454, 1.398]]}}, "structure_relaxed_by_dft": {"cubic_cell_side_angstrom": 10.469, "positions_angstrom": {"N": [[0.82, 10.149, 7.436], [0.672, 4.869, 7.702], [4.305, 1.6, 2.066], [0.046, 5.977, 0.423], [4.12, 9.317, 1.526], [8.257, 5.516, 9.469], [4.479, 8.006, 4.997], [9.331, 3.356, 4.254], [7.343, 7.044, 7.647], [4.722, 3.437, 10.461], [5.93, 3.604, 8.264], [1.444, 2.454, 2.638], [1.643, 7.691, 1.76], [7.456, 1.896, 6.173], [3.025, 9.818, 9.272], [7.314, 7.905, 4.975]], "O": [[0.856, 10.08, 2.768], [1.653, 3.559, 5.531], [4.809, 10.444, 4.206], [9.539, 6.808, 5.895], [9.722, 3.3, 10.107], [8.507, 9.375, 7.123], [8.657, 4.365, 1.66], [3.072, 9.304, 6.342], [5.452, 6.0, 9.516], [2.497, 4.92, 1.135], [6.86, 7.914, 10.307], [2.029, 2.206, 7.8], [6.438, 10.102, 2.151], [1.922, 6.882, 9.15], [5.935, 9.4, 6.676], [2.487, 6.651, 6.558], [9.656, 1.331, 1.419], [5.95, 7.285, 2.727], [10.121, 2.438, 6.713], [5.66, 5.647, 4.785], [4.281, 0.763, 6.536], [5.028, 3.223, 5.488], [8.46, 4.373, 6.588], [1.683, 0.732, 0.676], [8.369, 5.853, 3.696], [4.24, 4.199, 3.117], [0.844, 5.374, 3.062], [9.281, 0.693, 9.403], [3.396, 4.878, 8.31], [7.371, 2.203, 0.049], [6.786, 3.713, 3.46], [9.795, 8.041, 3.506], [5.66, 1.168, 8.765], [0.466, 8.862, 10.144], [9.96, 7.499, 8.495], [1.723, 8.111, 4.462]], "Si": [[6.952, 6.606, 9.248], [2.119, 5.805, 7.918], [8.981, 1.887, 0.011], [4.849, 0.142, 2.602], [8.763, 2.891, 5.921], [2.883, 7.835, 5.544], [8.262, 4.317, 3.23], [4.651, 9.708, 5.685], [5.987, 2.478, 9.654], [0.462, 7.23, 9.795], [1.37, 5.982, 1.588], [8.807, 7.187, 4.488], [7.248, 8.436, 6.637], [0.871, 8.445, 3.118], [0.71, 1.066, 1.964], [9.253, 4.797, 0.182], [5.423, 4.151, 4.241], [1.011, 3.278, 7.061], [4.783, 4.564, 9.1], [5.829, 7.199, 4.401]], "Ta": [[2.594, 0.324, 7.695], [2.344, 9.457, 0.487], [0.753, 3.693, 3.893], [9.86, 9.63, 8.417], [9.085, 5.848, 7.514], [3.58, 3.229, 1.639], [5.785, 2.136, 6.909], [5.873, 8.527, 1.354]]}}, "run_times": ["a learned potential's quench at 7 K/ps in LAMMPS, 4 melts to a run, 4 runs (398 to 403 atoms): 5,296 to 5,551 s each on 4 vCPUs (AMD EPYC).", "a learned potential's quench of 6 small cells in LAMMPS (81 atoms): 246 s on 4 vCPUs (AMD EPYC).", "r²SCAN relaxation, 6 runs (80 to 81 atoms): 41 to 74 s each on 16 vCPUs (AMD EPYC, Intel Xeon).", "r²SCAN single point, 6 runs (80 to 81 atoms): 7 to 19 s each on 16 vCPUs (AMD EPYC, Intel Xeon).", "HSE06 single point, 6 runs (80 to 81 atoms): 15 to 20 s each on 16 vCPUs (AMD EPYC)."]}